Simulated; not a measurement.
{"title": "Ordered monolayers of R–SH (R = butyl) on bare monoclinic ZrO₂(001)", "method": "Plane-wave PAW DFT in VASP 6.6.1, at 0 K with no vibrations. rev-vdW-DF2 relaxed the structures, and r²SCAN+rVV10, optB88-vdW and BEEF-vdW are single points on those. The three vdW-DFs use VASP's recommended PAW datasets at 500 eV, and r²SCAN+rVV10 harder ones at 600 eV. The single points have real-space projectors, a dipole correction and on a metal a finer mesh of k-points than the relaxations. Smearing is Gaussian, of 0.15 eV on a metal and otherwise 0.03, and energies are extrapolated to none. At each density, rigid molecules with extended chains were packed from random starts, the learned potential PET-MAD-S with D3 relaxed and varied the best of those, and DFT relaxed the lowest few. The free molecule is the lowest of up to four conformers, with its chain extended. A second search on the potential began from the lowest arrangements of the heads and their protons that it had found with ethyl tails. Where a layer seemed to lie too high it had a further start, which was built from a like layer with another tail or on a like face, or came from a longer search on the potential.", "known_errors": "This kind of calculation missed our marks against measured monolayers, each of which was compared at its measured density, or else at the one with the lowest energy per molecule. For 33 layers the change of work function was off by 0.5 to 0.6 eV (69 to 87%, by the functional), mostly too negative, which is about as poor as guessing one value. Only 8 of those were measured from a clean face, and there rev-vdW-DF2 was off by 0.4 eV (56%). The tilts of 22 were off by 23° (109%), mostly too large. The thicknesses of 13 were off by 18%, and the densities of 18 by 19%, both mostly too small. The energies are unchecked. A second, harder search of 55 random layers found a packing over 0.1 eV lower for 3 of them, by up to 0.3 eV (16%). It moved their changes of work function, which depend strongly on the packing, by about 0.14 eV (12%) on average, and by up to 1.6 eV. Finer k-points moved 16 layers' energies by at most 0.02 eV (0.3% on average). The layer is a perfect crystal with at most three molecules in its cell, on a flat face. So small a cell can space the heads unevenly, which overstates a layer's crowding. A real layer has disordered chains, domains and pinholes, and may rebuild the face, as thiolates do on Cu, Ag and Au by binding adatoms. The search started from the stated form of the head, with acidic protons free to move, so another form may be lower. No barrier to forming the layer, or to its falling apart, was calculated. The energies leave out the entropy that a gas loses on binding, and any solvent, so they don't by themselves say which density forms. ", "face": {"name": "bare monoclinic ZrO₂(001)", "made": "The slab was cut from the bulk crystal, with 4 trilayers, of which the lowest is held. Its back is bare and relaxed. It keeps the lattice constants of r²SCAN+rVV10, and was relaxed again in each layer's own cell.", "reference": "In some cells the clean face takes another form, which in rev-vdW-DF2 lowers its energy by 0.14 eV per nm², and changes its work function by +0.34 eV. The energies and changes of work function all count from that form, whose gain per area and vacuum level are from runs in one such cell."}, "molecule": {"formula": "C₄H₁₀S", "smiles": "SCCCC", "R": "butyl"}, "equation": "R–SH → RS* + H*", "notation": "* marks what is on the face, and a negative energy is downhill from the clean face and the gas. The H* is on one of the face's anions. A tilt is from the face's normal, and the thickness runs from the clean face's highest atom to each molecule's highest, both other than H, and is averaged over the cell's molecules. The change of work function is that of the vacuum level over the face, against that under the slab. It leaves out band bending.", "layers": [{"molecules_per_nm²": 3.73, "area_per_molecule_Å²": 26.8, "molecules_in_the_cell": 1, "k_points": "3×3", "energy_of_the_equation_per_molecule_eV": {"rev-vdW-DF2": -1.62, "r²SCAN+rVV10": -1.82, "optB88-vdW": -1.78, "BEEF-vdW": -0.98}, "energy_per_area_in_rev-vdW-DF2_eV_per_nm²": -6.0, "change_of_work_function_eV": {"rev-vdW-DF2": -0.79, "r²SCAN+rVV10": -0.75, "optB88-vdW": -0.78, "BEEF-vdW": -0.73}, "tilt_of_each_tail_degrees": [41], "thickness_Å": 4.7, "gauche_bonds_within_the_cell's_tails": 0, "each_molecule's_bonds_to_the_face_Å": ["S–Zr 2.63, S–Zr 2.81"], "packings_relaxed_with_the_potential": 170, "DFT's_other_packings_above_it_eV_per_molecule": [0.0, 0.08, 0.09]}, {"molecules_per_nm²": 2.48, "area_per_molecule_Å²": 40.2, "molecules_in_the_cell": 2, "k_points": "2×3", "energy_of_the_equation_per_molecule_eV": {"rev-vdW-DF2": -1.74, "r²SCAN+rVV10": -1.93, "optB88-vdW": -1.91, "BEEF-vdW": -1.32}, "energy_per_area_in_rev-vdW-DF2_eV_per_nm²": -4.3, "change_of_work_function_eV": {"rev-vdW-DF2": -1.08, "r²SCAN+rVV10": -1.08, "optB88-vdW": -1.08, "BEEF-vdW": -1.03}, "tilt_of_each_tail_degrees": [61, 60], "thickness_Å": 4.2, "gauche_bonds_within_the_cell's_tails": 0, "each_molecule's_bonds_to_the_face_Å": ["S–Zr 2.63, S–Zr 2.85", "S–Zr 2.65, S–Zr 2.83"], "packings_relaxed_with_the_potential": 354, "DFT's_other_packings_above_it_eV_per_molecule": [0.07, 0.09, 0.11]}], "between_the_densities": {"molecules_per_nm²_with_the_lowest_energy_per_molecule": {"rev-vdW-DF2": 2.48, "r²SCAN+rVV10": 2.48, "optB88-vdW": 2.48, "BEEF-vdW": 2.48}, "one_density_is_within_0.05_eV_of_the_lowest_in_every_method": true, "energy_of_each_added_molecule_eV": {"from 2.48 to 3.73 per nm²": {"rev-vdW-DF2": -1.4, "r²SCAN+rVV10": -1.6, "optB88-vdW": -1.5, "BEEF-vdW": -0.3}}, "note": "An added molecule's energy is a small difference between two layers, which magnifies their errors several times."}, "structure_of_one_layer": {"molecules_per_nm²": 3.73, "cell_Å": [[5.128, 0.0, 0.0], [0.0, 5.232, 0.0], [0.0, 0.0, 36.0]], "atoms_Å": ["O 4.07 3.73 1.00 held", "O 1.31 1.07 1.24 held", "Zr 2.83 5.00 1.90 held", "Zr 0.12 2.43 2.08 held", "O 1.55 3.73 2.69 held", "O 3.70 1.30 2.99 held", "O 3.98 3.99 3.59", "O 0.91 1.60 4.02", "Zr 2.53 2.82 4.50", "Zr 4.82 0.20 4.84", "O 1.28 4.20 5.32", "O 3.24 1.29 5.77", "O 3.67 3.85 6.20", "O 0.46 0.94 6.77", "Zr 2.13 4.97 7.15", "Zr 4.41 2.40 7.54", "O 0.93 3.55 7.96", "O 2.84 1.29 8.43", "O 3.28 3.95 8.85", "O -0.02 1.77 9.56", "Zr 1.77 2.75 9.89", "Zr 3.92 0.19 10.13", "O 0.65 4.47 10.60", "O 2.40 1.18 10.98", "S 3.10 3.87 12.09", "C 4.29 2.63 12.73", "C 5.07 3.15 13.93", "C 5.96 2.05 14.52", "C 6.77 2.55 15.72", "H 4.99 2.34 11.93", "H 3.70 1.74 12.99", "H 5.69 4.01 13.63", "H 4.37 3.52 14.70", "H 5.33 1.19 14.82", "H 6.64 1.68 13.73", "H 7.37 3.43 15.44", "H 7.46 1.77 16.09", "H 6.11 2.84 16.55", "H 1.26 5.18 10.96"]}, "run_times": ["rev-vdW-DF2 relaxation of a molecule in VASP, with the learned potential PET-MAD-S choosing the steps, 2 runs (15 atoms): 190 to 277 s each on 32 vCPUs (AMD EPYC).", "single points of a molecule in VASP, in rev-vdW-DF2, optB88-vdW, BEEF-vdW (15 atoms): 207 s on 32 vCPUs (Intel Xeon).", "single points of a molecule in VASP, in r²SCAN+rVV10 (15 atoms): 176 s on 32 vCPUs (Intel Xeon).", "search over packings with the learned potential PET-MAD-S and D3, 6 runs (33 to 39 atoms): 112 to 183 s each on 16 vCPUs (AMD EPYC, Intel Xeon).", "rev-vdW-DF2 relaxation in VASP, with the learned potential PET-MAD-S choosing the steps, 6 runs (24 to 39 atoms): 192 to 586 s each on 16 vCPUs (AMD EPYC, Intel Xeon).", "single points in VASP, in rev-vdW-DF2, optB88-vdW, BEEF-vdW, 2 runs (24 to 39 atoms): 270 to 408 s each on 16 vCPUs (AMD EPYC, Intel Xeon).", "single points in VASP, in r²SCAN+rVV10, 4 runs (24 to 102 atoms): 184 to 1,972 s each on 32 vCPUs (AMD EPYC).", "single points in VASP, in rev-vdW-DF2, with spin (39 atoms): 293 s on 16 vCPUs (AMD EPYC).", "search over packings with the learned potential PET-MAD-S and D3, 6 runs (90 to 102 atoms): 479 to 678 s each on 32 vCPUs (AMD EPYC, Intel Xeon).", "rev-vdW-DF2 relaxation in VASP, with the learned potential PET-MAD-S choosing the steps, 6 runs (72 to 102 atoms): 754 to 1,635 s each on 32 vCPUs (AMD EPYC).", "single points in VASP, in rev-vdW-DF2, optB88-vdW, BEEF-vdW, 2 runs (72 to 102 atoms): 747 to 792 s each on 32 vCPUs (AMD EPYC).", "single points in VASP, in rev-vdW-DF2, with spin (102 atoms): 856 s on 32 vCPUs (Intel Xeon)."]}